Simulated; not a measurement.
{"material": "amorphous Si₇₈Ta₂₂ oxide", "family": "silicate, aluminate and oxynitride glasses", "design": {"Al": 0, "Mg": 0, "Sr": 0, "La": 0, "Y": 0, "Sc": 0, "Ta": 22, "Ti": 0, "nitrogen": 0}, "nominal_atomic_percent": {"Si": 25.08, "Ta": 7.07, "O": 67.85}, "method": "One small cell of this glass, which a learned potential quenched from the melt. r²SCAN in the DFT code relaxed the atoms without spin, in a cell whose volume the potential had set, and HSE06 was run on the result. A gap lies between a cell's highest filled and lowest empty levels at Γ, so tail and defect states count. The formation energy is from the elements' crystals and O₂ and N₂ molecules, with no correction. The quench is many orders of magnitude faster than any real melt's, and the glass has no hydrogen or pores, so a deposited film may be denser or lighter. This composition may crystallise or unmix when it is really melted.", "check_against_measurements": "None of these values has been checked against measurements.", "atoms_in_the_cell": {"O": 55, "Si": 20, "Ta": 6}, "shows_crystalline_order": false, "formation_energy_ev_per_atom": -2.904, "r2scan_gap_ev": 3.75, "hse06_gap_ev": 4.891, "relaxation": {"converged": true, "steps": 13, "energy_change_ev": -0.352, "largest_force_left_ev_per_angstrom": 0.035}, "structure_from_the_learned_potential": {"cubic_cell_side_angstrom": 10.809, "positions_angstrom": {"O": [[10.303, 7.417, 9.95], [7.112, 2.47, 3.13], [8.999, 5.978, 8.132], [1.139, 10.55, 3.048], [1.787, 0.143, 8.945], [0.789, 0.962, 5.355], [2.917, 8.179, 7.134], [5.927, 1.484, 8.539], [1.281, 3.977, 4.765], [5.838, 7.743, 8.343], [2.996, 5.726, 8.358], [10.356, 0.778, 7.672], [10.301, 4.623, 6.36], [10.547, 4.211, 2.648], [2.928, 1.47, 3.911], [3.91, 9.67, 9.572], [7.753, 8.202, 5.793], [10.689, 6.709, 4.226], [6.151, 2.113, 5.807], [2.353, 10.668, 0.697], [9.589, 10.065, 5.71], [2.615, 9.933, 5.128], [9.464, 8.496, 7.777], [3.202, 3.633, 6.76], [6.89, 9.186, 2.715], [6.623, 6.726, 3.777], [4.495, 6.227, 2.483], [9.867, 3.646, 8.721], [7.885, 3.806, 6.823], [6.72, 7.059, 1.176], [8.504, 4.491, 4.328], [4.452, 3.644, 9.163], [0.084, 1.742, 10.058], [2.846, 8.672, 2.33], [1.768, 3.426, 8.9], [3.91, 1.387, 10.198], [4.651, 2.569, 2.28], [3.895, 7.174, 10.77], [7.59, 10.344, 7.434], [10.256, 10.064, 9.917], [4.679, 8.325, 5.164], [6.159, 2.567, 0.267], [6.425, 4.606, 1.925], [0.611, 8.749, 1.085], [2.164, 3.236, 2.039], [0.412, 4.142, 0.16], [4.432, 10.365, 6.944], [2.58, 5.978, 5.808], [9.104, 1.767, 5.425], [3.701, 4.011, 4.191], [1.685, 5.763, 1.666], [0.726, 6.858, 7.687], [8.83, 8.74, 0.927], [6.383, 10.39, 5.114], [6.399, 9.341, 0.092]], "Si": [[10.089, 7.144, 8.357], [3.644, 9.189, 6.1], [5.186, 2.289, 9.765], [7.276, 8.61, 1.261], [0.192, 0.446, 9.12], [0.326, 3.279, 9.628], [10.173, 8.752, 0.038], [3.32, 2.826, 3.12], [10.19, 0.711, 6.061], [2.275, 6.696, 7.247], [1.887, 0.334, 4.374], [2.685, 4.395, 5.409], [3.125, 4.094, 8.328], [1.683, 9.725, 1.797], [8.582, 9.261, 6.696], [6.142, 6.102, 2.387], [6.152, 2.997, 1.886], [0.973, 4.264, 1.649], [9.188, 4.483, 7.5], [2.982, 0.105, 10.04]], "Ta": [[10.417, 4.99, 4.453], [5.162, 8.34, 9.84], [6.437, 8.568, 4.501], [3.078, 6.963, 1.61], [6.056, 0.513, 6.842], [7.71, 2.924, 4.994]]}}, "structure_relaxed_by_dft": {"cubic_cell_side_angstrom": 10.809, "positions_angstrom": {"O": [[10.386, 7.454, 9.905], [7.058, 2.577, 3.137], [9.044, 6.003, 8.128], [1.125, 10.551, 3.095], [1.773, 0.088, 8.962], [0.856, 1.003, 5.375], [2.991, 8.154, 7.097], [5.915, 1.44, 8.586], [1.307, 3.928, 4.734], [5.761, 7.71, 8.606], [3.058, 5.708, 8.32], [10.378, 0.801, 7.654], [10.334, 4.646, 6.368], [10.471, 4.099, 2.651], [2.983, 1.446, 3.884], [3.842, 9.563, 9.701], [7.836, 8.195, 5.75], [10.746, 6.605, 4.216], [6.189, 2.086, 5.857], [2.272, 10.703, 0.729], [9.626, 10.111, 5.659], [2.659, 9.925, 5.125], [9.569, 8.516, 7.712], [3.211, 3.607, 6.753], [6.972, 9.285, 2.701], [6.678, 6.806, 3.623], [4.429, 6.208, 2.568], [9.877, 3.657, 8.732], [7.932, 3.774, 6.845], [6.375, 7.254, 1.058], [8.462, 4.54, 4.392], [4.452, 3.598, 9.173], [0.117, 1.744, 10.057], [2.762, 8.649, 2.289], [1.777, 3.443, 8.889], [3.901, 1.331, 10.216], [4.615, 2.65, 2.212], [3.705, 7.016, 0.025], [7.659, 10.333, 7.412], [10.199, 10.097, 9.909], [4.76, 8.346, 5.122], [6.168, 2.565, 0.269], [6.384, 4.688, 1.799], [0.489, 8.806, 1.134], [2.122, 3.205, 2.061], [0.419, 4.14, 0.16], [4.503, 10.335, 6.93], [2.593, 5.951, 5.776], [9.186, 1.823, 5.367], [3.73, 3.987, 4.2], [1.572, 5.723, 1.768], [0.795, 6.838, 7.661], [8.745, 8.621, 0.809], [6.45, 10.382, 5.132], [6.366, 9.503, 0.074]], "Si": [[10.162, 7.15, 8.318], [3.717, 9.174, 6.079], [5.172, 2.253, 9.795], [7.208, 8.738, 1.215], [0.189, 0.447, 9.113], [0.345, 3.283, 9.623], [10.136, 8.76, 0.003], [3.309, 2.837, 3.113], [10.234, 0.748, 6.037], [2.34, 6.674, 7.212], [1.926, 0.34, 4.381], [2.691, 4.363, 5.402], [3.152, 4.075, 8.314], [1.615, 9.733, 1.815], [8.656, 9.271, 6.652], [6.064, 6.16, 2.311], [6.132, 3.061, 1.869], [0.904, 4.203, 1.681], [9.229, 4.5, 7.505], [2.954, 0.052, 10.076]], "Ta": [[10.421, 4.914, 4.449], [5.108, 8.248, 10.104], [6.525, 8.631, 4.476], [2.977, 6.89, 1.693], [6.116, 0.521, 6.887], [7.738, 2.959, 5.024]]}}, "run_times": ["a learned potential's quench at 7 K/ps in LAMMPS, 4 melts to a run, 4 runs (398 atoms): 3,934 to 5,872 s each on 4 vCPUs (AMD EPYC).", "a learned potential's quench of 6 small cells in LAMMPS (81 atoms): 241 s on 4 vCPUs (AMD EPYC).", "r²SCAN relaxation, 6 runs (77 to 81 atoms): 42 to 91 s each on 16 vCPUs (AMD EPYC).", "r²SCAN single point, 6 runs (77 to 81 atoms): 8 to 13 s each on 16 vCPUs (AMD EPYC, Intel Xeon).", "HSE06 single point, 6 runs (77 to 81 atoms): 22 to 29 s each on 16 vCPUs (AMD EPYC)."]}